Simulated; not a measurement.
{"formula": "Ga2SnS4", "space_group": "Cccm", "property": "band gap", "method": {"name": "HSE06, without phonons or spin–orbit coupling, but for the values that name the coupling", "program": "dft", "known_error": "In our tests on 150 semiconductors to which it gave 1 to 4 eV, HSE06 missed the measured gap by 0.3 eV on average, and was up to about 1 eV too narrow in ionic ones."}, "notes": ["HSE06's band edges were sought on its k-mesh, at points where the ground state's bands lie at or near their edges, and where its own levels pointed to a narrower gap. So a place that symmetry doesn't fix is usually taken from those bands, and is only rough.", "The change that spin–orbit coupling makes to the gap is from HSE06 made self-consistent with it.", "Coordinates of k are in the reciprocal axes of the conventional cell."], "values": {"band_gap_eV": 2.51, "gap_type": "indirect", "valence_top_at": "zone-boundary point k = (0, 1, 0)", "conduction_bottom_at": "near k = (0.27, 0.33, 0)", "least_direct_gap_eV": 2.58, "least_direct_gap_at": "zone-boundary point k = (0, 1, 0)", "band_gap_with_spin_orbit_eV": 2.48, "gap_type_with_spin_orbit": "direct, or nearly so", "least_direct_gap_with_spin_orbit_eV": 2.48}, "structure": {"cell": {"a": 6.02, "b": 10.292, "c": 10.336}, "sites": [["Sn", "4a", 0, 0, 0.25], ["Ga", "8l", 0.0015, 0.2644, 0], ["S", "8k", 0.25, 0.25, 0.1674], ["S", "8l", 0.2295, 0.9166, 0]], "relaxed_in": "r²SCAN", "starting_structure": "a guess, made by putting other elements into a structure that a learned potential had relaxed, and scaling its cell"}, "ground_state": {"method": "r²SCAN", "program": "dft", "energy_above_hull_meV_per_atom": 49, "band_gap_eV": 2.08, "band_gap_with_spin_orbit_eV": 2.05, "magnetic_order": "none"}, "run_times": {"this_property": ["HSE06 single point with band energies, 2 runs (14 atoms): 16 s (18 k-points, bands at 2 k-points) and 21 s (32 k-points, bands at 3 k-points) on 16 vCPUs (AMD EPYC).", "HSE06+SOC single point with band energies (14 atoms, 18 k-points, bands at 2 k-points): 1.9 min on 16 vCPUs (AMD EPYC).", "Together these used 39 vCPU-minutes."]}}